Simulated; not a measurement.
{"material": "P-4m2 Si₃Ge(112) [diamond structure (110)] on Fd-3m Si(110)", "family": "junctions of semiconductors and insulators", "design": {"substrate": "Si", "film": "Si3Ge", "fit": 1}, "method": "One abrupt interface between two stoichiometric slabs in vacuum, at 0 K, with the film strained to the substrate. Indices are on the axes of each space group's standard setting. Each crystal was relaxed beforehand in r²SCAN+rVV10 in VASP. The learned potential PET-MAD ranked its faces and endings, and with D3 chose the arrangement, and but for magnetic metals and some other magnets set the film's thinning and inner displacements and each slab's far face, which DFT holds as they are. r²SCAN+rVV10 in our DFT code (PAW, 480 eV, dipole correction) relaxed up to 6 Å on each side of the interface, and the same atoms of each slab alone, for up to three pairs of endings. The values are those of the pair with the highest work of separation less the cost of its two cuts, which is the potential's less what the bare slabs gain in DFT. Band edges are those of the unstrained bulk crystals in HSE06, plus any spin–orbit shift from r²SCAN in VASP, lined up by the atoms' potentials in each slab's middle, and followed to the interface along any field there.", "check_against_measurements": {"summary": "The valence offsets were compared with published measurements on 103 pairs, whatever face was measured, and the conduction offsets on 40, many of them derived from measured gaps. They were 0.91 and 0.93 eV off (root mean square). Half of the valence offsets were within 0.38 eV, but 19 missed by over 1 eV, and the worst by 3.9 eV. Sorted afterwards, those with a face that is said to be made neutral by a partly filled plane, or with a warning of a field, did no better than predicting no change, and those with a gap of over 6 eV were about 1.2 eV off. The work and the dipole are unchecked. About a fifth of the library was added after this comparison: most of its magnets, ordered alloys and semimetals, every crystal of over 24 atoms, and those with Pr, Nd or a noble gas.", "properties": {"valence offset": {"bar": "missed, with a mean error in a change of 0.92 eV, against a bar of 0.35 and 1.76 for predicting no change", "least_change_taken_as_resolved": "0.95 eV"}, "conduction offset": {"bar": "missed, with a mean error in a change of 0.70 eV, against a bar of 0.35 and 1.42 for predicting no change", "least_change_taken_as_resolved": "0.95 eV"}}}, "known_limit": "Our DFT code often warns that a k-mesh, which is shifted off Γ, lacks the crystal's symmetry. For 107 bulk crystals with that warning, the HSE06 gaps were within 0.1 eV of VASP's. Its effect on the slabs is untested.", "warnings": ["Si₃Ge is a small ordered cell, which stands for a crystal whose mixed atoms are usually disordered. Its gap and band edges may differ from a random one's by a few tenths of an eV.", "Nothing tests how far the two crystals would react in time, or whether this interface could be grown. Other faces, endings or oxygen contents can give very different values."], "caution": "Some of these results are doubtful; see the notes after them.", "substrate": {"formula": "Si", "space_group": "Fd-3m", "lattice_lengths_A": [5.431, 5.431, 5.431], "face": "(110)", "cells_in_the_ending": 1, "outer_planes_before_relaxing": "Si₂, Si₂ at 1.9 Å", "hse06_gap_eV": 1.12, "r2scan_rvv10_gap_without_spin_orbit_coupling_eV": 0.72, "spin_orbit_coupling_included": false, "bare_ionisation_energy_eV": 5.53, "bare_electron_affinity_eV": 4.41}, "film": {"formula": "Si3Ge", "space_group": "P-4m2", "lattice_lengths_A": [3.868, 3.868, 5.496], "face": "(112)", "cells_in_the_ending": 1, "outer_planes_before_relaxing": "Si₃Ge, Si₃Ge at 2.0 Å", "on_the_relaxed_bare_face": "each element's outermost atom lies at a depth of 0.0 Å for Ge and 0.3 Å for Si", "note": "The lattice lengths are the unstrained crystal's, and the bare levels the strained film's.", "hse06_gap_eV": 0.82, "r2scan_rvv10_gap_without_spin_orbit_coupling_eV": 0.47, "spin_orbit_coupling_included": true, "bare_ionisation_energy_eV": 5.24, "bare_electron_affinity_eV": 4.42}, "fit": "1 cell of Si₃Ge(112) on 2 of Si(110), with [1-10] along [001], in 41.7 Å² and 104 atoms; the film is strained by −0.7% and −0.9% in the plane and +0.5% along its normal", "values": {"valence_offset_eV": 0.28, "conduction_offset_eV": -0.01, "work_of_separation_J_per_m2": 3.6, "shortest_distance_across_A": 2.35, "interface_dipole_eV": -0.0, "alignment": "between types I and II, as the two conduction edges are nearly level"}, "standard_errors": {}, "definitions": {"valence_offset_eV": "The film's valence edge less the substrate's.", "conduction_offset_eV": "The film's conduction edge less the substrate's.", "work_of_separation_J_per_m2": "The energy to part the interface into two relaxed slabs, with the film still strained.", "shortest_distance_across_A": "The shortest distance between an atom of the substrate and one of the film.", "interface_dipole_eV": "How far joining raises the film's levels against the substrate's, from where a common vacuum level puts them."}, "search": ["the learned potential PET-MAD, with D3's dispersion, relaxed 32 placings, and has a work of separation of 3.58 J/m² for this one", "Si ends, before relaxing and in one cell of its face, in Si₂, Si₂ at 1.9 Å", "Si₃Ge ends, before relaxing and in one cell of its face, in Si₃Ge, Si₃Ge at 2.0 Å", "Si₃Ge's indices are on its ordered cell's axes, and its (112) is the (110) face of its parent diamond structure", "the far face of Si, away from the interface, is capped with hydrogen, which the count of atoms includes", "the far face of Si₃Ge, away from the interface, is capped with hydrogen, which the count of atoms includes"], "other_endings": [], "bonding": "shortest distance across 2.35 Å (Si–Si, the film's atom first); contacts within 1.17 times their covalent radii and 0.7 Å of both atoms' shortest: Si–Si 7.2 per nm² at 2.35–2.36 Å, Ge–Si 2.4 per nm² at 2.39 Å", "structure": {"cell_A": [[0.0, 5.431, 0.0], [-7.681, 0.0, 0.0], [0.0, 0.0, 60.48]], "symbols": "Si Si Si Si Si Si Si Si Si Si Si Si Si Si Si Si Si Si Si Si Si Si Si Si H H Si Si Si Si Si Si Si Si Si Si Si Si Si Si Si Si Si Si Si Si Si Si Si Si H H Si Ge Si Si Si Ge Si Si Si Ge Si Si Si Ge Si Si Si Ge Si Si Si Ge Si Si Si Ge Si Si Si Ge Si Si Si Ge Si Si Si Ge Si Si Si Ge Si Si Si Ge Si Si H H H H", "substrate_atoms": 52, "positions_from_the_learned_potential_A": [[-3.83, 1.35, 8.04], [-1.91, 0.02, 8.04], [-1.91, 4.08, 9.93], [-3.83, 2.72, 9.94], [-3.84, 1.36, 11.85], [-1.92, 0.0, 11.85], [-1.92, 4.07, 13.76], [-3.84, 2.72, 13.76], [-3.84, 1.36, 15.68], [-1.92, 0.0, 15.68], [-1.92, 4.07, 17.6], [-3.84, 2.72, 17.6], [-3.84, 1.36, 19.52], [-1.92, 0.0, 19.52], [-1.92, 4.07, 21.44], [-3.84, 2.72, 21.44], [-3.84, 1.36, 23.36], [-1.92, 0.0, 23.36], [-1.92, 4.07, 25.28], [-3.84, 2.72, 25.28], [-3.85, 1.35, 27.19], [-1.93, 5.43, 27.19], [-1.94, 4.06, 29.1], [-3.85, 2.7, 29.11], [-3.83, 2.22, 6.82], [-1.91, 4.58, 6.82], [-7.67, 1.35, 8.04], [-5.75, 0.02, 8.04], [-5.75, 4.08, 9.93], [-7.67, 2.72, 9.94], [-7.68, 1.36, 11.85], [-5.76, 0.0, 11.85], [-5.76, 4.07, 13.76], [0.0, 2.72, 13.76], [0.0, 1.36, 15.68], [-5.76, 0.0, 15.68], [-5.76, 4.07, 17.6], [0.0, 2.72, 17.6], [0.0, 1.36, 19.52], [-5.76, 0.0, 19.52], [-5.76, 4.07, 21.44], [-7.68, 2.72, 21.44], [-7.68, 1.36, 23.36], [-5.76, 0.0, 23.36], [-5.76, 4.07, 25.28], [-0.0, 2.71, 25.28], [-0.0, 1.35, 27.19], [-5.76, 5.43, 27.19], [-5.76, 4.06, 29.11], [-0.01, 2.73, 29.09], [-7.67, 2.22, 6.82], [-5.75, 4.58, 6.82], [-3.91, 2.73, 52.45], [-1.95, 4.04, 52.43], [-5.83, 4.05, 52.42], [-0.03, 2.67, 52.42], [-5.84, 5.42, 50.52], [-3.89, 1.35, 50.51], [-0.06, 1.34, 50.49], [-1.95, 5.4, 50.48], [-0.08, 2.7, 48.58], [-5.81, 4.05, 48.56], [-1.98, 4.06, 48.55], [-3.87, 2.68, 48.54], [-2.01, 5.41, 46.63], [-0.05, 1.33, 46.62], [-3.91, 1.34, 46.61], [-5.79, 5.39, 46.6], [-3.92, 2.7, 44.68], [-1.96, 4.05, 44.67], [-5.82, 4.06, 44.66], [-0.02, 2.67, 44.65], [-5.83, 5.41, 42.73], [-3.87, 1.33, 42.72], [-0.05, 1.34, 42.71], [-1.93, 5.39, 42.7], [-0.06, 2.7, 40.78], [-5.78, 4.05, 40.77], [-1.96, 4.06, 40.76], [-3.85, 2.67, 40.75], [-1.97, 5.41, 38.83], [-0.02, 1.33, 38.83], [-3.87, 1.34, 38.81], [-5.76, 5.39, 38.8], [-3.88, 2.7, 36.88], [-1.93, 4.05, 36.88], [-5.78, 4.06, 36.86], [-7.67, 2.67, 36.85], [-5.8, 5.41, 34.94], [-3.85, 1.34, 34.92], [-0.02, 1.34, 34.93], [-1.91, 5.4, 34.91], [-0.04, 2.69, 33.0], [-5.77, 4.06, 32.98], [-1.93, 4.06, 32.98], [-3.83, 2.69, 32.96], [-1.96, 5.39, 31.04], [-0.02, 1.35, 31.03], [-3.84, 1.34, 31.04], [-5.75, 5.42, 31.01], [-3.91, 1.83, 53.64], [-1.92, 4.97, 53.66], [-5.86, 4.92, 53.64], [-0.01, 1.79, 53.62]], "relaxed_positions_A": [[-3.83, 1.35, 8.04], [-1.91, 0.02, 8.04], [-1.91, 4.08, 9.93], [-3.83, 2.72, 9.94], [-3.84, 1.36, 11.85], [-1.92, 0.0, 11.85], [-1.92, 4.07, 13.76], [-3.84, 2.72, 13.76], [-3.84, 1.36, 15.68], [-1.92, 0.0, 15.68], [-1.92, 4.07, 17.6], [-3.84, 2.72, 17.6], [-3.84, 1.36, 19.52], [-1.92, 0.0, 19.52], [-1.92, 4.07, 21.44], [-3.84, 2.72, 21.44], [-3.84, 1.36, 23.36], [-1.92, 0.0, 23.36], [-1.92, 4.07, 25.28], [-3.84, 2.72, 25.28], [-3.85, 1.35, 27.2], [-1.93, 5.43, 27.21], [-1.94, 4.06, 29.12], [-3.85, 2.7, 29.12], [-3.83, 2.22, 6.82], [-1.91, 4.58, 6.82], [-7.67, 1.35, 8.04], [-5.75, 0.02, 8.04], [-5.75, 4.08, 9.93], [-7.67, 2.72, 9.94], [-7.68, 1.36, 11.85], [-5.76, 0.0, 11.85], [-5.76, 4.07, 13.76], [0.0, 2.72, 13.76], [0.0, 1.36, 15.68], [-5.76, 0.0, 15.68], [-5.76, 4.07, 17.6], [0.0, 2.72, 17.6], [0.0, 1.36, 19.52], [-5.76, 0.0, 19.52], [-5.76, 4.07, 21.44], [-7.68, 2.72, 21.44], [-7.68, 1.36, 23.36], [-5.76, 0.0, 23.36], [-5.76, 4.07, 25.28], [-0.0, 2.71, 25.28], [-0.0, 1.36, 27.2], [-5.76, 5.43, 27.2], [-5.76, 4.07, 29.12], [-0.01, 2.73, 29.11], [-7.67, 2.22, 6.82], [-5.75, 4.58, 6.82], [-3.91, 2.73, 52.48], [-1.94, 4.05, 52.47], [-5.82, 4.06, 52.45], [-0.02, 2.68, 52.45], [-5.83, 5.42, 50.55], [-3.88, 1.35, 50.54], [-0.05, 1.35, 50.52], [-1.94, 5.4, 50.51], [-0.08, 2.7, 48.61], [-5.8, 4.05, 48.6], [-1.97, 4.07, 48.58], [-3.86, 2.69, 48.57], [-2.0, 5.42, 46.66], [-0.04, 1.34, 46.65], [-3.9, 1.35, 46.64], [-5.79, 5.39, 46.63], [-3.91, 2.7, 44.71], [-1.96, 4.05, 44.7], [-5.81, 4.06, 44.69], [-0.02, 2.68, 44.68], [-5.82, 5.42, 42.76], [-3.87, 1.34, 42.75], [-0.04, 1.35, 42.74], [-1.93, 5.39, 42.73], [-0.05, 2.7, 40.81], [-5.78, 4.05, 40.81], [-1.95, 4.06, 40.79], [-3.84, 2.68, 40.78], [-1.96, 5.42, 38.86], [-0.01, 1.34, 38.86], [-3.86, 1.35, 38.84], [-5.75, 5.39, 38.83], [-3.88, 2.7, 36.92], [-1.92, 4.05, 36.91], [-5.77, 4.06, 36.89], [-7.66, 2.68, 36.89], [-5.79, 5.41, 34.96], [-3.85, 1.34, 34.95], [-0.01, 1.34, 34.95], [-1.91, 5.4, 34.94], [-0.03, 2.69, 33.02], [-5.77, 4.06, 33.0], [-1.93, 4.06, 33.01], [-3.83, 2.69, 32.99], [-1.95, 5.39, 31.06], [-0.02, 1.35, 31.05], [-3.84, 1.35, 31.06], [-5.75, 5.42, 31.04], [-3.91, 1.84, 53.68], [-1.92, 4.97, 53.69], [-5.85, 4.93, 53.67], [-0.01, 1.79, 53.65]], "largest_force_eV_per_A": 0.015}, "notes_on_the_results": {"warnings": ["Alone, the slab of Si has states deep in its gap, as a face that isn't fully reconstructed does. Its bare levels, the dipole and the work may therefore be far from a real surface's, and so may the line-up where the crystals hardly bond.", "Alone, the slab of Si₃Ge has states deep in its gap, as a face that isn't fully reconstructed does. Its bare levels, the dipole and the work may therefore be far from a real surface's, and so may the line-up where the crystals hardly bond."]}, "run_times": ["structure search with the learned potential PET-MAD and D3 (104 atoms): 191 s on 16 vCPUs (AMD EPYC).", "r²SCAN+rVV10 potentials and edges of a bulk crystal in our DFT code, 2 runs (2 to 4 atoms): 4 to 5 s each on 16 vCPUs (AMD EPYC, Intel Xeon).", "HSE06 band edges of a bulk crystal in our DFT code, 2 runs (2 to 4 atoms): 6 to 7 s each on 16 vCPUs (AMD EPYC, Intel Xeon).", "r²SCAN+rVV10 relaxation of a slab in our DFT code, 3 runs (52 to 104 atoms): 50 to 151 s each on 16 vCPUs (AMD EPYC, Intel Xeon).", "r²SCAN+rVV10 single point of a slab in our DFT code, 3 runs (52 to 104 atoms): 17 to 60 s each on 16 vCPUs (AMD EPYC, Intel Xeon)."]}